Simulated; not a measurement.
{"series": "Single impacts of O on a rearranged form of bare β-Si₃N₄(0001), along the normal, aimed at point 1 of an evenly scattered sequence", "what_changes": "the impact's energy", "about": "These values are gathered from the members' own records, and the series may have further members that aren't given here. A pair of members is compared in the methods that have both. The methods disagree on it if two put it in opposite orders, each by more than any stated margin, and it's otherwise too close to tell if one is within that margin. Signs are counted likewise. A percentage is null where the mean size is within the margin. Agreement between methods doesn't show that they're right.", "quantities": [{"quantity": "the share of its energy that the projectile takes away, in %", "methods_and_checks": ["Each value is from one trajectory of a neutral atom into a slab at rest, by Born–Oppenheimer dynamics in VASP in the functional that is named. It hasn't been checked against measurements. The periodic cells are small, which can change what leaves and the damage. Such cells were tested against much larger ones with Ar, on a learned potential. Where either cell lost an atom off its top, both lost as many in about 70%. The counts of broken bonds differed by 28% of their mean. Bonds are judged by distance."], "members": [{"member": "5 eV", "note": "In r²SCAN: The O stays, and once relaxed lies level with the host's top, bonded to 2 Si and 1 N (1.47 to 2.20 Å). Nothing leaves within 241 fs. Once relaxed, atoms of the slab that have moved by over 1 Å: none. The furthest move is 0.62 Å. Bonds between its remaining atoms that are broken: 1 Si–N. New ones: none. Its own record lists a doubt.", "r²SCAN": 0.0}, {"member": "25 eV", "note": "In r²SCAN: The O stays, and once relaxed lies 0.4 Å above the host's top, bonded to 1 Si and 1 N (1.49 to 1.68 Å). Nothing leaves within 225 fs. Once relaxed, atoms of the slab that have moved by over 1 Å: none. The furthest move is 0.38 Å. Bonds between its remaining atoms that are broken: 1 Si–N. New ones: none.", "r²SCAN": 0.0}]}, {"quantity": "the projectile's greatest depth beneath the host's highest atom, in Å", "methods_and_checks": ["Each value is from one trajectory of a neutral atom into a slab at rest, by Born–Oppenheimer dynamics in VASP in the functional that is named. It hasn't been checked against measurements."], "members": [{"member": "5 eV", "note": "Its own record lists a doubt.", "r²SCAN": 0.61}, {"member": "25 eV", "r²SCAN": 0.96}]}, {"quantity": "the greatest kinetic energy of any of the slab's atoms, in eV", "methods_and_checks": ["Each value is from one trajectory of a neutral atom into a slab at rest, by Born–Oppenheimer dynamics in VASP in the functional that is named. It hasn't been checked against measurements."], "members": [{"member": "5 eV", "note": "Its own record lists a doubt.", "r²SCAN": 2.39}, {"member": "25 eV", "r²SCAN": 13.53}]}, {"quantity": "the potential energy at the step with the greatest force on the projectile, in eV", "methods_and_checks": ["Single points in VASP on structures from one r²SCAN trajectory for each member, counted from the slab at rest and the projectile far away. All the methods share those structures, and what an impact leaves is partly chance, so their agreement doesn't make a jump between members a trend. No such energy has been checked against a measurement."], "members": [{"member": "5 eV", "note": "Its own record lists a doubt.", "r²SCAN": 3.49, "r²SCAN+rVV10": 3.39, "PBEsol": 2.7, "RPBE": 3.89}, {"member": "25 eV", "r²SCAN": 16.22, "r²SCAN+rVV10": 16.12, "PBEsol": 15.3, "RPBE": 16.75}], "agreement": {"margin": 0.2, "all methods": {"on_each_member's_sign": {"agree": 2, "disagree": 0}, "on_each_pair's_order": {"agree": 1, "disagree": 0}}, "r²SCAN+rVV10 against r²SCAN": {"on_each_member's_sign": {"agree": 2, "disagree": 0}, "on_each_pair's_order": {"agree": 1, "disagree": 0}, "mean_difference": -0.1, "mean_absolute_difference_as_percent_of_the_mean_size": 1.0, "mean_absolute_difference_in_changes_between_members_as_percent_of_their_mean_size": 0.0}, "PBEsol against r²SCAN": {"on_each_member's_sign": {"agree": 2, "disagree": 0}, "on_each_pair's_order": {"agree": 1, "disagree": 0}, "mean_difference": -0.855, "mean_absolute_difference_as_percent_of_the_mean_size": 8.7, "mean_absolute_difference_in_changes_between_members_as_percent_of_their_mean_size": 1.0}, "RPBE against r²SCAN": {"on_each_member's_sign": {"agree": 2, "disagree": 0}, "on_each_pair's_order": {"agree": 1, "disagree": 0}, "mean_difference": 0.465, "mean_absolute_difference_as_percent_of_the_mean_size": 4.7, "mean_absolute_difference_in_changes_between_members_as_percent_of_their_mean_size": 1.0}}}, {"quantity": "the lasting energy of the relaxed slab and of all that left it, in eV", "methods_and_checks": ["Single points in VASP on structures from one r²SCAN trajectory for each member, counted from the slab at rest and the projectile far away. All the methods share those structures, and what an impact leaves is partly chance, so their agreement doesn't make a jump between members a trend. No such energy has been checked against a measurement. The periodic cells are small, which can change what leaves and the damage. Such cells were tested against much larger ones with Ar, on a learned potential. Where either cell lost an atom off its top, both lost as many in about 70%. The counts of broken bonds differed by 28% of their mean. Bonds are judged by distance."], "members": [{"member": "5 eV", "note": "Its own record lists a doubt.", "r²SCAN": -3.12, "r²SCAN+rVV10": -3.2, "PBEsol": -3.81, "RPBE": -2.88}, {"member": "25 eV", "r²SCAN": -4.31, "r²SCAN+rVV10": -4.41, "PBEsol": -4.94, "RPBE": -4.05}], "agreement": {"margin": 0.3, "all methods": {"on_each_member's_sign": {"agree": 2, "disagree": 0}, "on_each_pair's_order": {"agree": 1, "disagree": 0}}, "r²SCAN+rVV10 against r²SCAN": {"on_each_member's_sign": {"agree": 2, "disagree": 0}, "on_each_pair's_order": {"agree": 1, "disagree": 0}, "mean_difference": -0.09, "mean_absolute_difference_as_percent_of_the_mean_size": 2.4, "mean_absolute_difference_in_changes_between_members_as_percent_of_their_mean_size": 1.7}, "PBEsol against r²SCAN": {"on_each_member's_sign": {"agree": 2, "disagree": 0}, "on_each_pair's_order": {"agree": 1, "disagree": 0}, "mean_difference": -0.66, "mean_absolute_difference_as_percent_of_the_mean_size": 17.8, "mean_absolute_difference_in_changes_between_members_as_percent_of_their_mean_size": 5.0}, "RPBE against r²SCAN": {"on_each_member's_sign": {"agree": 2, "disagree": 0}, "on_each_pair's_order": {"agree": 1, "disagree": 0}, "mean_difference": 0.25, "mean_absolute_difference_as_percent_of_the_mean_size": 6.7, "mean_absolute_difference_in_changes_between_members_as_percent_of_their_mean_size": 1.7}}}]}